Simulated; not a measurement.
{"material": "Fm-3m Ac(110) on Pnma YScO₃(001)", "family": "metals on semiconductors and insulators", "design": {"substrate": "YScO3", "film": "Ac", "fit": 1}, "method": "One abrupt interface between two stoichiometric slabs in vacuum, at 0 K, with the film strained to the substrate. Indices are on the axes of each space group's standard setting. Each crystal was relaxed beforehand in r²SCAN+rVV10 in VASP. The learned potential PET-MAD ranked its faces and endings, and with D3 chose the arrangement, and but for magnetic metals and some other magnets set the film's thinning and inner displacements and each slab's far face, which DFT holds as they are. r²SCAN+rVV10 in our DFT code (PAW, 480 eV, dipole correction) relaxed up to 6 Å on each side of the interface, and the same atoms of each slab alone, for up to three pairs of endings. The values are those of the pair with the highest work of separation less the cost of its two cuts, which is the potential's less what the bare slabs gain in DFT. Band edges are those of the unstrained bulk crystals in HSE06, plus any spin–orbit shift from r²SCAN in VASP, lined up by the atoms' potentials in each slab's middle, and followed to the interface along any field there.", "check_against_measurements": {"summary": "The barriers were compared with published measurements on 249 pairs, whatever face was measured and with a pair's two barriers related by its measured gap, and were 0.45 eV off for electrons and 0.53 for holes (root mean square), with the largest misses on wide gaps. Their differences between two substrates under one metal beat predicting none, though for electrons only narrowly without the gaps of over 5 eV, but those between two metals on one substrate didn't: they were 0.44 eV off against 0.38, though 70% of those measured at 0.2 eV or more had the right sign. The works were compared with those of 62 pairs, mostly from liquid drops on ceramics or glass and then raised by 28% (the median by which the solid metals' calculated surface energies exceed their liquids' measured surface tensions), and were 0.76 J/m² too high on average, most of all on nitrides, SiC and diamond, and their differences were worse than predicting none (1.04 against 0.54 J/m²). The dipole is unchecked. Where two metals' barriers were calculated to differ by 0.65 eV or more, the measured difference was typically a third of that, so a ranking of metals is the calculation's, and may not hold in real contacts. The 25 electron barriers that were calculated at 0.6 eV or less, with 1.5 eV or more for holes, were 0.5 eV too low on average. About a fifth of the library was added after this comparison: most of its magnets, ordered alloys and semimetals, every crystal of over 24 atoms, and those with Pr, Nd or a noble gas. Eleven electron barriers with those metals, seven of them Cr's, were then 0.77 eV off, or 0.43 without Cr on BN, which was 2.2 eV too low. Three more were stopped unfinished.", "properties": {"electron barrier": {"bar": "missed, with an error in a change of substrate of 0.63 eV, against a bar of 0.40 and 1.31 for predicting no change", "least_change_taken_as_resolved": "0.65 eV"}, "hole barrier": {"bar": "missed, with an error in a change of substrate of 0.80 eV, against a bar of 0.40 and 1.71 for predicting no change", "least_change_taken_as_resolved": "0.8 eV"}}, "failed": {"a barrier's change between two metals on one substrate": "an error of 0.44 eV, against a bar of 0.40 and 0.38 for predicting no change", "work of separation": "an error in a change of 1.04 J/m², against a bar of 0.45 and 0.54 for predicting no change"}}, "known_limit": "Against measurements of liquid metals on crystals with a gap, this method's works of separation did worse than predicting no change. They are those of ideal, clean faces, and can be many times the measured ones, above all on diamond, SiC and nitrides.", "warnings": ["Nothing tests how far the two crystals would react in time, or whether this interface could be grown. Other faces, endings or oxygen contents can give very different values."], "caution": "Some of these results are doubtful; see the notes after them.", "substrate": {"formula": "YScO3", "space_group": "Pnma", "lattice_lengths_A": [5.715, 7.888, 5.417], "face": "(001)", "cells_in_the_ending": 1, "outer_planes_before_relaxing": "O₂, O at 0.3 Å, Y₂Sc₂ at 1.0 Å, O at 1.7 Å", "on_the_relaxed_bare_face": "each element's outermost atom lies at a depth of 0.0 Å for O, 0.7 Å for Y and 0.8 Å for Sc", "hse06_gap_eV": 6.3, "r2scan_rvv10_gap_without_spin_orbit_coupling_eV": 5.03, "spin_orbit_coupling_included": true, "bare_ionisation_energy_eV": 6.72, "bare_electron_affinity_eV": 0.42}, "film": {"formula": "Ac", "space_group": "Fm-3m", "lattice_lengths_A": [5.657, 5.657, 5.657], "face": "(110)", "cells_in_the_ending": 1, "outer_planes_before_relaxing": "Ac, Ac at 2.0 Å", "note": "The lattice lengths are the unstrained crystal's, and the bare levels the strained film's.", "bare_work_function_eV": 2.82}, "fit": "2 cells of Ac(110) on 1 of YScO₃(001), with [001] along [100], in 45.1 Å² and 82 atoms; the film is strained by +1.0% and −1.4% in the plane and −0.2% along its normal", "values": {"electron_barrier_eV": 2.23, "hole_barrier_eV": 4.07, "work_of_separation_J_per_m2": 1.36, "shortest_distance_across_A": 2.45, "interface_dipole_eV": 0.18}, "standard_errors": {}, "definitions": {"electron_barrier_eV": "The substrate's conduction edge less the Fermi level.", "hole_barrier_eV": "The Fermi level less the substrate's valence edge.", "work_of_separation_J_per_m2": "The energy to part the interface into two relaxed slabs, with the film still strained.", "shortest_distance_across_A": "The shortest distance between an atom of the substrate and one of the film.", "interface_dipole_eV": "How far joining raises the film's levels against the substrate's, from where a common vacuum level puts them."}, "search": ["the learned potential PET-MAD, with D3's dispersion, relaxed 32 placings, and has a work of separation of 1.70 J/m² for this one", "YScO₃ ends, before relaxing and in one cell of its face, in O₂, O at 0.3 Å, Y₂Sc₂ at 1.0 Å, O at 1.7 Å"], "other_endings": [], "bonding": "shortest distance across 2.45 Å (Ac–O, the film's atom first); contacts within 1.17 times their covalent radii and 0.7 Å of both atoms' shortest: Ac–O 13.3 per nm² at 2.45–3.16 Å", "structure": {"cell_A": [[5.715, 0.0, 0.0], [0.0, 7.888, 0.0], [0.0, 0.0, 43.2]], "symbols": "O O O Y Sc Sc Y O O O O O O Y Sc Sc Y O O O O O O Y Sc Sc Y O O O O O O Y Sc Sc Y O O O O O O Y Sc Sc Y O O O O O O Y Sc Sc Y O O O O O O Y Sc Sc Y O O O Ac Ac Ac Ac Ac Ac Ac Ac Ac Ac Ac Ac", "substrate_atoms": 70, "positions_from_the_learned_potential_A": [[2.09, 3.76, 7.35], [2.09, 0.18, 7.35], [0.33, 5.92, 7.62], [3.08, 1.97, 8.09], [0.22, 7.85, 8.14], [0.22, 3.98, 8.13], [2.61, 5.92, 8.12], [5.35, 1.97, 8.38], [4.06, 4.49, 9.2], [4.07, 7.34, 9.21], [1.08, 4.36, 9.89], [1.09, 7.46, 9.89], [2.53, 1.97, 10.16], [5.36, 5.91, 10.67], [2.9, 7.87, 10.84], [2.9, 3.96, 10.84], [0.38, 1.97, 10.95], [3.2, 5.92, 11.54], [4.61, 3.38, 11.88], [4.61, 0.57, 11.88], [1.76, 3.41, 12.51], [1.76, 0.53, 12.51], [0.33, 5.92, 12.83], [3.22, 1.97, 13.43], [0.0, 0.0, 13.54], [0.0, 3.94, 13.54], [2.49, 5.92, 13.64], [5.39, 1.97, 14.24], [3.96, 4.48, 14.56], [3.96, 7.36, 14.56], [1.1, 4.48, 15.22], [1.1, 7.36, 15.22], [2.53, 1.97, 15.54], [5.35, 5.92, 16.14], [2.86, 0.0, 16.24], [2.86, 3.94, 16.24], [0.36, 1.97, 16.35], [3.18, 5.92, 16.95], [4.61, 3.41, 17.27], [4.61, 0.53, 17.27], [1.76, 3.41, 17.93], [1.76, 0.53, 17.93], [0.33, 5.92, 18.25], [3.22, 1.97, 18.85], [0.0, 0.0, 18.95], [0.0, 3.94, 18.95], [2.49, 5.92, 19.06], [5.39, 1.97, 19.66], [3.96, 4.48, 19.98], [3.96, 7.36, 19.98], [1.15, 4.48, 20.64], [1.14, 7.36, 20.64], [2.54, 1.98, 21.02], [5.35, 5.92, 21.54], [2.87, 0.0, 21.67], [2.88, 3.94, 21.67], [0.36, 1.97, 21.7], [3.18, 5.92, 22.4], [4.79, 3.63, 22.49], [4.77, 0.33, 22.49], [1.81, 3.48, 23.49], [1.77, 0.51, 23.44], [0.32, 5.92, 23.9], [2.87, 1.95, 24.69], [5.61, 0.02, 24.26], [5.61, 3.92, 24.26], [2.6, 5.87, 24.5], [5.14, 1.98, 24.77], [3.94, 4.34, 25.5], [3.91, 7.47, 25.45], [2.47, 2.57, 35.85], [5.33, 0.59, 34.02], [2.47, 2.56, 32.08], [5.32, 0.75, 30.38], [2.53, 3.87, 28.06], [5.41, 2.0, 27.17], [2.47, 6.51, 35.85], [5.33, 4.53, 34.02], [2.47, 6.51, 32.08], [5.33, 4.72, 30.35], [2.5, 7.77, 28.07], [5.32, 5.95, 26.94]], "relaxed_positions_A": [[2.09, 3.76, 7.35], [2.09, 0.18, 7.35], [0.33, 5.92, 7.62], [3.08, 1.97, 8.09], [0.22, 7.85, 8.14], [0.22, 3.98, 8.13], [2.61, 5.92, 8.12], [5.35, 1.97, 8.38], [4.06, 4.49, 9.2], [4.07, 7.34, 9.21], [1.08, 4.36, 9.89], [1.09, 7.46, 9.89], [2.53, 1.97, 10.16], [5.36, 5.91, 10.67], [2.9, 7.87, 10.84], [2.9, 3.96, 10.84], [0.38, 1.97, 10.95], [3.2, 5.92, 11.54], [4.61, 3.38, 11.88], [4.61, 0.57, 11.88], [1.76, 3.41, 12.51], [1.76, 0.53, 12.51], [0.33, 5.92, 12.83], [3.22, 1.97, 13.43], [0.0, 0.0, 13.54], [0.0, 3.94, 13.54], [2.49, 5.92, 13.64], [5.39, 1.97, 14.24], [3.96, 4.48, 14.56], [3.96, 7.36, 14.56], [1.1, 4.48, 15.22], [1.1, 7.36, 15.22], [2.53, 1.97, 15.54], [5.35, 5.92, 16.14], [2.86, 0.0, 16.24], [2.86, 3.94, 16.24], [0.36, 1.97, 16.35], [3.18, 5.92, 16.95], [4.61, 3.41, 17.27], [4.61, 0.53, 17.27], [1.76, 3.41, 17.93], [1.76, 0.53, 17.93], [0.33, 5.92, 18.25], [3.22, 1.97, 18.85], [0.0, 0.0, 18.95], [0.0, 3.94, 18.95], [2.49, 5.92, 19.06], [5.39, 1.97, 19.66], [3.96, 4.48, 19.98], [3.96, 7.36, 19.98], [1.14, 4.49, 20.62], [1.14, 7.35, 20.62], [2.55, 1.97, 20.99], [5.34, 5.92, 21.56], [2.86, 0.0, 21.68], [2.87, 3.94, 21.68], [0.38, 1.97, 21.73], [3.17, 5.92, 22.4], [4.76, 3.62, 22.47], [4.76, 0.32, 22.47], [1.76, 3.43, 23.41], [1.75, 0.53, 23.4], [0.32, 5.92, 23.89], [2.86, 1.97, 24.68], [5.59, 0.03, 24.24], [5.58, 3.92, 24.24], [2.57, 5.9, 24.53], [5.15, 1.97, 24.77], [3.91, 4.35, 25.46], [3.9, 7.48, 25.46], [2.53, 2.61, 36.26], [5.39, 0.63, 34.43], [2.53, 2.61, 32.49], [5.34, 0.59, 30.58], [2.57, 3.92, 28.12], [5.45, 1.99, 27.2], [2.53, 6.55, 36.26], [5.39, 4.57, 34.43], [2.53, 6.55, 32.49], [5.34, 4.59, 30.59], [2.56, 7.79, 28.09], [5.34, 5.93, 26.97]], "largest_force_eV_per_A": 0.06}, "notes_on_the_results": {"warnings": ["The joined cell has rearranged, moving an atom of Ac in Ac by 1.5 Å, and another search could end elsewhere."]}, "run_times": ["structure search with the learned potential PET-MAD and D3 (82 atoms): 175 s on 16 vCPUs (AMD EPYC).", "r²SCAN+rVV10 potentials and edges of a bulk crystal in our DFT code (20 atoms): 13 s on 16 vCPUs (AMD EPYC).", "HSE06 band edges of a bulk crystal in our DFT code (20 atoms): 14 s on 60 vCPUs (AMD EPYC).", "r²SCAN+rVV10 relaxation of a slab in our DFT code, 2 runs (12 to 82 atoms): 39 to 2,175 s each on 16 vCPUs (AMD EPYC, Intel Xeon).", "r²SCAN+rVV10 single point of a slab in our DFT code, 2 runs (12 to 82 atoms): 60 to 1,082 s each on 16 vCPUs (Intel Xeon).", "r²SCAN+rVV10 relaxation of a slab in our DFT code (70 atoms): 39 s on 16 vCPUs (AMD EPYC).", "r²SCAN+rVV10 single point of a slab in our DFT code (70 atoms): 106 s on 16 vCPUs (AMD EPYC)."]}